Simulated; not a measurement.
{"formula": "Y2Ni4AgGe3", "space_group": "P-4m2", "property": "plasma frequency and Fermi velocity", "method": {"name": "r²SCAN", "program": "The DFT code and BoltzTraP2 26.3.1", "known_error": "In our tests on 28 metals, its plasma frequencies missed the measured ones by 13% in the median and were mostly too high, most of all in the magnets Fe and FeSn, at 1.7 and 2.6 times the measured."}, "notes": ["BoltzTraP2 interpolated the bands from 315 irreducible k-points. The sums over the Fermi surface are at 300 K, without spin–orbit coupling. The plasma frequency is Drude's, unscreened. All electrons are taken to have one mean free path λ, which isn't calculated. Correlations that make electrons heavier are left out."], "values": {"plasma_frequency_eV": 4.27, "rms_fermi_velocity_1e5_m_per_s": 4.25, "resistivity_times_mean_free_path_1e-16_ohm_m2": 12.1, "lowest_plasma_frequency_eV": 3.76, "highest_plasma_frequency_eV": 4.5, "resistivity_times_mean_free_path_along_best_axis_1e-16_ohm_m2": 10.7, "resistivity_times_mean_free_path_along_worst_axis_1e-16_ohm_m2": 16.4}, "structure": {"cell": {"a": 4.091, "c": 9.683}, "sites": [["Y", "2g", 0, 0.5, 0.244], ["Ni", "1a", 0, 0, 0], ["Ni", "1b", 0.5, 0.5, 0], ["Ni", "2g", 0, 0.5, 0.6399], ["Ag", "1c", 0.5, 0.5, 0.5], ["Ge", "1d", 0, 0, 0.5], ["Ge", "2g", 0, 0.5, 0.8755]], "relaxed_in": "r²SCAN", "starting_structure": "a guess, made by putting other elements into a known structure and scaling its cell"}, "ground_state": {"method": "r²SCAN", "program": "dft", "energy_above_hull_meV_per_atom": 70, "magnetic_order": "none"}, "notes_on_the_results": {"notes": ["The plasma frequency is 4.50 eV in the ab plane and 3.76 along c, with a root mean square of 4.27. On their own k-mesh, these sums have 0.63 states per eV and atom at the Fermi level.", "The resistivity times λ is 10.7 × 10⁻¹⁶ Ω m² in the ab plane and 16.4 along c, with a harmonic mean of 12.1."]}, "run_times": {"this_property": ["r²SCAN single point with band energies (10 atoms, 256 k-points, bands at 56 k-points): 18 s on 4 vCPUs (AMD EPYC).", "r²SCAN single point with band energies, 4 runs (10 atoms, 256 k-points): from 15 s (bands at 135 k-points) to 24 s (bands at 320 k-points) on 16 vCPUs, summing to 78 s.", "BoltzTraP2, band interpolation and Boltzmann transport, 3 runs (10 atoms, 8 bands): from 4 s (56 irreducible k-points) to 5 s (315 irreducible k-points) on 4 vCPUs (Intel Xeon), summing to 13 s.", "Together these used 23 vCPU-minutes."]}}